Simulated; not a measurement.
{"series": "Clusters of 3 atoms on β-Si₃N₄(0001) with 6.0 Si–H and 6.0 NH per nm²", "what_changes": "the metal", "about": "These values are gathered from the members' own records, and the series may have further members that aren't given here. A pair of members is compared in the methods that have both. The methods disagree on it if two put it in opposite orders, each by more than any stated margin, and it's otherwise too close to tell if one is within that margin. Signs are counted likewise. A percentage is null where the mean size is within the margin. Agreement between methods doesn't show that they're right.", "quantities": [{"quantity": "binding per atom, against lone adatoms, in eV", "methods_and_checks": ["Slab DFT in our DFT code, on the lowest flat and heaped clusters that a search with learned potentials and DFT found. Each semilocal method relaxed those, and any hybrid's or VASP's values are single points. A positive binding is a gain. One that breaks or much stretches a bond of the slab counts as reacted, and is used only where no other was found, or where most clusters react. A cluster is heaped if an atom sits on top of others, or stands over 1.2 Å above one and clearly further from the slab, so an upright one counts. Any other is called flat, and can be tilted, puckered or even three-dimensional. Either may be a saddle. This method missed our own marks against measurements. In r²SCAN+rVV10, dimers' binding on metals had a median error of 47% (0.09 eV; always guessing the measured median gives 34%), too strong in 6 of 14, with the right sign in 10 of 11 changes over 0.1 eV. Lone atoms' binding, nearly all on metals, had a median error of 26% (0.53 eV; always guessing the measured median gives 15%), too strong in 21 of 26, with the right sign in 48 of 62 changes over 0.1 eV. Whether the flat cluster of six is the lower gave the observed wetting in 50 of 59 pairs, and wrongly said 'wets' in 9 and 'does not wet' in 0, while guessing that metals alone are wetted gets 50. No nitride, silica or passivated face was among these. The search can miss a form's lowest cluster, and the slab, its mesh or a sheet's cell can be too small. A search of twice the effort from another seed, on 25 random pairs whose surface mostly stays intact, ended over 0.1 eV lower for 8 of 129 structures and as much higher for 1 (by at most 1.2 eV, or 11% of that one's binding against free atoms). It found 6 forms that the first hadn't, and missed 3. With a denser mesh (and a metal one layer thicker) or a wider sheet, the binding per atom of 12 clusters of four against free atoms moved by at most 0.09 eV (2%). Heaped less flat moved by at most 0.11 eV (10% of its mean size), but for one case whose new search missed the lowest heap, by 2.0 eV."], "members": [{"member": "Co", "note": "The surface reacts, and a lower structure may well have been missed.", "r²SCAN+rVV10": 1.16, "PBEsol": 1.41, "rev-vdW-DF2": 1.23}, {"member": "Cu", "note": "A reacted structure lies 0.5 eV lower in r²SCAN+rVV10. Its own record lists doubts.", "r²SCAN+rVV10": 1.05, "PBEsol": 1.05, "rev-vdW-DF2": 1.11}], "agreement": {"margin": 0.04, "all methods": {"on_each_member's_sign": {"agree": 2, "disagree": 0}, "on_each_pair's_order": {"agree": 1, "disagree": 0}}, "PBEsol against r²SCAN+rVV10": {"on_each_member's_sign": {"agree": 2, "disagree": 0}, "on_each_pair's_order": {"agree": 1, "disagree": 0}, "mean_difference": 0.125, "mean_absolute_difference_as_percent_of_the_mean_size": 11.3, "mean_absolute_difference_in_changes_between_members_as_percent_of_their_mean_size": 227.3}, "rev-vdW-DF2 against r²SCAN+rVV10": {"on_each_member's_sign": {"agree": 2, "disagree": 0}, "on_each_pair's_order": {"agree": 1, "disagree": 0}, "mean_difference": 0.065, "mean_absolute_difference_as_percent_of_the_mean_size": 5.9, "mean_absolute_difference_in_changes_between_members_as_percent_of_their_mean_size": 9.1}}}, {"quantity": "energy per atom over the bulk metal, in eV", "methods_and_checks": ["Slab DFT in our DFT code, on the lowest flat and heaped clusters that a search with learned potentials and DFT found. Each semilocal method relaxed those, and any hybrid's or VASP's values are single points. A positive binding is a gain. One that breaks or much stretches a bond of the slab counts as reacted, and is used only where no other was found, or where most clusters react. A cluster is heaped if an atom sits on top of others, or stands over 1.2 Å above one and clearly further from the slab, so an upright one counts. Any other is called flat, and can be tilted, puckered or even three-dimensional. Either may be a saddle. This method missed our own marks against measurements. In r²SCAN+rVV10, dimers' binding on metals had a median error of 47% (0.09 eV; always guessing the measured median gives 34%), too strong in 6 of 14, with the right sign in 10 of 11 changes over 0.1 eV. Lone atoms' binding, nearly all on metals, had a median error of 26% (0.53 eV; always guessing the measured median gives 15%), too strong in 21 of 26, with the right sign in 48 of 62 changes over 0.1 eV. Whether the flat cluster of six is the lower gave the observed wetting in 50 of 59 pairs, and wrongly said 'wets' in 9 and 'does not wet' in 0, while guessing that metals alone are wetted gets 50. No nitride, silica or passivated face was among these. The search can miss a form's lowest cluster, and the slab, its mesh or a sheet's cell can be too small. A search of twice the effort from another seed, on 25 random pairs whose surface mostly stays intact, ended over 0.1 eV lower for 8 of 129 structures and as much higher for 1 (by at most 1.2 eV, or 11% of that one's binding against free atoms). It found 6 forms that the first hadn't, and missed 3. With a denser mesh (and a metal one layer thicker) or a wider sheet, the binding per atom of 12 clusters of four against free atoms moved by at most 0.09 eV (2%). Heaped less flat moved by at most 0.11 eV (10% of its mean size), but for one case whose new search missed the lowest heap, by 2.0 eV."], "members": [{"member": "Co", "note": "The surface reacts, and a lower structure may well have been missed.", "r²SCAN+rVV10": 1.95, "PBEsol": 1.77, "rev-vdW-DF2": 1.83}, {"member": "Cu", "note": "A reacted structure lies 0.5 eV lower in r²SCAN+rVV10. Its own record lists doubts.", "r²SCAN+rVV10": 2.19, "PBEsol": 2.08, "rev-vdW-DF2": 1.89}, {"member": "Ir", "note": "The surface reacts, and a lower structure may well have been missed.", "r²SCAN+rVV10": 2.04, "PBEsol": 2.03, "rev-vdW-DF2": 2.06}, {"member": "Mo", "note": "The surface reacts, and a lower structure may well have been missed.", "r²SCAN+rVV10": 2.73, "PBEsol": 2.59, "rev-vdW-DF2": 2.65}, {"member": "Rh", "note": "The surface reacts, and a lower structure may well have been missed.", "r²SCAN+rVV10": 1.8, "PBEsol": 1.71, "rev-vdW-DF2": 1.78}, {"member": "Ru", "note": "The surface reacts, and a lower structure may well have been missed.", "r²SCAN+rVV10": 2.68, "PBEsol": 2.77, "rev-vdW-DF2": 2.81}, {"member": "W", "note": "The surface reacts, and a lower structure may well have been missed.", "r²SCAN+rVV10": 3.38, "PBEsol": 3.16, "rev-vdW-DF2": 3.19}], "agreement": {"margin": 0.04, "all methods": {"on_each_member's_sign": {"agree": 7, "disagree": 0}, "on_each_pair's_order": {"agree": 19, "disagree": 2}}, "PBEsol against r²SCAN+rVV10": {"on_each_member's_sign": {"agree": 7, "disagree": 0}, "on_each_pair's_order": {"agree": 20, "disagree": 1}, "mean_difference": -0.0943, "mean_absolute_difference_as_percent_of_the_mean_size": 5.0, "mean_absolute_difference_in_changes_between_members_as_percent_of_their_mean_size": 19.0}, "rev-vdW-DF2 against r²SCAN+rVV10": {"on_each_member's_sign": {"agree": 7, "disagree": 0}, "on_each_pair's_order": {"agree": 19, "disagree": 2}, "mean_difference": -0.08, "mean_absolute_difference_as_percent_of_the_mean_size": 5.1, "mean_absolute_difference_in_changes_between_members_as_percent_of_their_mean_size": 26.1}}}]}